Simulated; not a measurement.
{"property": "cleavage with guests", "host": "Ru", "host_structure": "hcp", "plane": "(0 0 0 1)", "guest": "H between sites", "coverage": "7.9 per nm², which is 1 in 2 of the plane's own cells", "series": ["The cleavage of hcp Ru on (0 0 0 1), with guests between sites, 1 in 2 cells", "The cleavage of hcp Ru on (0 0 0 1), with H between sites"], "definition": "The guests lie in an ordered sheet at the cut. The work of separation is the energy to part the crystal at a cut, per unit area, and so is the sum of the two new faces' energies. The rigid one moves the two sides apart with no atom relaxed, and the traction is its slope with the opening. The relaxed work's change for each guest is the guest's energy on the new face less that in the crystal, which is the segregation energy in Rice and Wang's theory of embrittlement. A negative one weakens the crystal. The number of guests is fixed, as in a fast fracture, and every cell is neutral. The relaxed work takes them from their lowest form in the crystal to their lowest on a face, and the rigid one parts the crystal as it has relaxed around them. The rigid values are those of one cut. The cut one layer further along, or one that leaves the guests on the other half, can be weaker. Other defects of the same atoms in the crystal, such as a guest on a host atom's site, with that atom pushed out, weren't searched, and may be lower. The z axis is the plane's normal, so a slab's upper face is (0 0 0 1).", "method": "r²SCAN in VASP 6.6.1 (a patched build), on 16 sites that are 17.0 Å thick, in a cell of 2.70 × 4.68 Å, with about 12.5 Å of vacuum once they're apart. The learned potential PET-MAD ranked the plane's cuts, of which r²SCAN's lowest was taken, and searched the clean faces for a reconstruction in this cell. It then relaxed the guest from a grid over the faces and from just under them, and from the crystal's empty spheres near the cut, in 142 relaxations. r²SCAN relaxed the lowest forms, and every value and structure here is DFT's. In the crystal the plane's lattice and the cell's lean were held, and its height relaxed on the coarser mesh, so the traction at no opening isn't quite zero. The guest was given no moment of its own in its relaxations. In the guest's relaxations, the host's own atoms were given moments only on a face whose clean form has some. Proposed forms in which a layer peels off, or a whole dense plane of a clean face slides onto other sites, were left out, since in a metastable crystal they begin another phase. The slab's middle, with 4 of its atoms, was held as in the crystal. The rest was relaxed on 50 k-points, and the energy is on 150 k-points, with Methfessel–Paxton smearing of 0.16 eV and, where its faces differ, a dipole correction. A relaxation had that only if the slab has a gap and its two vacuum levels differ by over 1 eV. The closed cell has the same points in the plane, and its cut was opened by lengthening its third vector, with fewer points along that as it opens, which can move the curve's tail by up to 3% of the work. All values are from plane waves to 600 eV and the PAW datasets Ru_sv_GW and H_GW. Stresses were corrected for the basis's Pulay stress. Moments, parallel on each face, were tried on any d elements among the atoms that lose bonds. A magnetic state is given if it's over 4 meV lower, so where moments are just setting in, a traction can be too high by a few per cent of the peak. PBEsol, RPBE and r²SCAN+rVV10 repeated the key energies, and the traction at r²SCAN's peak, as single points on its structures, strained to their own lattices, but for r²SCAN+rVV10, which is on r²SCAN's. The other functionals had the starting moments of r²SCAN's magnetic states, and tried no others. Bader's charges are from critic2. Neighbours are listed out to 3.22 Å, or to 1.22 times the nearest one's distance if that is more, and gaps are those on the k-mesh. There is no spin–orbit coupling, zero-point motion or temperature.", "known_errors": "On the cases calculated so far, the main method passed its check against published measurements, most of them taken from abstracts or at second hand: against hydrogen's measured heats of adsorption on metals, less those of solution, the sign was right in 16 of 16. The size was off by 27% (0.19 eV) at the median of 16, and typically 1.3 times the measured one, and the order was right in 96% of the pairs whose measurements differ by over 30%. In a few tests, a finer k-mesh, a thicker slab or single points in a second code, our DFT code, moved a guest's change in the relaxed work by about 0.01 eV, or under 1% of its cell's work. A harder search of 9 random cases moved none by over 0.01 eV. Those forms are included, but a face, or a guest on a site, may have a lower one too. The changes in the rigid work and the traction depend far more on the guest's form, and on how it lies to the cut: with N in AlN, two equally low forms give the first as 0.0 and −1.0 eV. ", "change_in_the_relaxed_work_eV_per_guest": {"r2SCAN": -0.99, "PBEsol": -0.94, "RPBE": -0.91, "r2SCAN+rVV10": -0.97}, "agreement_on_that_change": "The methods agree on the sign. They span 0.08 eV, or 8% of their mean size.", "change_in_the_relaxed_work_percent": {"r2SCAN": -21.8, "PBEsol": -19.5, "RPBE": -23.1, "r2SCAN+rVV10": -18.9}, "change_in_the_rigid_work_eV_per_guest": {"r2SCAN": -1.01, "PBEsol": -0.96, "RPBE": -0.92, "r2SCAN+rVV10": -1.01}, "change_in_the_peak_traction_percent": {"r2SCAN": -14.6, "PBEsol": -12.5, "RPBE": -13.5, "r2SCAN+rVV10": -13.9}, "agreement_on_the_traction's_change": "The methods agree on the sign. They span 2.1 percentage points, or 15% of their mean size.", "relaxed_work_of_separation_J_per_m2": {"with_guests": {"r2SCAN": 4.49, "PBEsol": 4.93, "RPBE": 3.74, "r2SCAN+rVV10": 5.29}, "clean": {"r2SCAN": 5.74, "PBEsol": 6.12, "RPBE": 4.87, "r2SCAN+rVV10": 6.53}}, "peak_traction_GPa": {"with_guests": {"r2SCAN": 33.8, "PBEsol": 36.8, "RPBE": 30.2, "r2SCAN+rVV10": 36.2}, "clean": {"r2SCAN": 39.6, "PBEsol": 42.1, "RPBE": 34.9, "r2SCAN+rVV10": 42.0}}, "cut": {"bonds_broken_in_the_cell": "6 Ru–Ru of 2.64 Å", "outermost_atoms": "2 Ru on both faces", "gap_between_its_atomic_planes_ang": 2.13}, "perfect_crystal_r2SCAN": {"space_group": "P6_3/mmc (194)", "conventional_cell_to_which_the_indices_refer": {"a_ang": 2.704, "c_ang": 4.26, "gamma": 120.0}, "atoms": [{"element": "Ru", "neighbours_ang": "6 Ru at 2.641, 6 Ru at 2.704", "bader_charge_e": 0.0}]}, "guest_in_the_crystal_r2SCAN": {"distance_from_the_cut's_middle_ang": 0.0, "neighbours_ang": "6 Ru at 1.942, 2 H at 2.704", "bader_charge_e": -0.22, "expansion_along_the_normal_on_the_coarser_mesh_ang": 0.04, "that_on_the_finer_mesh_estimated_from_its_remaining_stress_ang": 0.1, "starts_on_the_coarser_mesh": [{"start": "one of the search's", "ended": "as the one given"}, {"start": "one of the search's", "energy_eV": 0.45, "distance_from_the_cut's_middle_ang": 0.5, "neighbours_ang": "2 Ru at 1.733, 2 Ru at 1.758, 2 H at 2.704, 1 Ru at 2.785, 2 Ru at 3.130, 1 Ru at 3.140, 2 Ru at 3.157, 4 Ru at 3.212"}, {"start": "a shake of the best", "energy_eV": 0.0}], "structure": {"cell_ang": [[2.704, 0.0, 0.0], [0.0, 4.684, 0.0], [0.0, 0.0, 17.08]], "atoms_ang": ["Ru -1.345 -0.843 1.145", "Ru -1.345 0.760 3.252", "Ru -1.345 -0.805 5.377", "Ru -1.345 0.755 7.499", "Ru -1.345 -0.804 9.625", "Ru -1.345 0.757 11.746", "Ru -1.345 -0.808 13.871", "Ru -1.345 0.795 15.979", "Ru 0.007 1.575 1.132", "Ru 0.007 3.092 3.266", "Ru 0.007 1.536 5.377", "Ru 0.007 3.099 7.502", "Ru 0.007 1.537 9.621", "Ru 0.007 3.099 11.746", "Ru 0.007 1.544 13.858", "Ru 0.007 3.061 15.991", "H -2.697 -4.708 0.021"]}}, "guest_on_a_face_r2SCAN": {"face": "upper", "height_over_the_host's_outermost_atom_ang": 1.05, "neighbours_ang": "2 Ru at 1.870, 1 Ru at 1.927, 2 H at 2.704", "bader_charge_e": -0.26, "work_function_eV": {"upper_face": 5.08, "lower_face": 5.0}, "starts_on_the_coarser_mesh": [{"start": "one of the search's", "ended": "as the one given"}, {"start": "one of the search's", "energy_eV": 0.08, "face": "upper", "height_over_the_host's_outermost_atom_ang": 1.0, "neighbours_ang": "2 Ru at 1.865, 1 Ru at 1.912, 2 H at 2.704, 1 Ru at 3.092"}, {"start": "one of the search's", "energy_eV": 0.0}, {"start": "a shake of the best", "energy_eV": 0.0}], "structure": {"cell_ang": [[2.704, 0.0, 0.0], [0.0, 4.684, 0.0], [0.0, 0.0, 27.4]], "atoms_ang": ["Ru -1.351 -0.786 6.340", "Ru -1.351 0.777 8.380", "Ru -1.351 -0.782 10.518", "Ru -1.351 0.781 12.641", "Ru -1.351 -0.781 14.771", "Ru -1.351 0.778 16.889", "Ru -1.351 -0.781 19.044", "Ru -1.351 0.781 21.108", "Ru 0.001 1.559 6.337", "Ru 0.001 3.119 8.381", "Ru 0.001 1.560 10.517", "Ru 0.001 3.123 12.641", "Ru 0.001 1.561 14.771", "Ru 0.001 3.125 16.897", "Ru 0.001 1.556 19.007", "Ru 0.001 3.110 21.080", "H 0.001 4.709 22.156"]}}, "clean_slab_r2SCAN": {"work_function_eV": 4.99, "largest_move_from_the_crystal's_sites_ang": 0.09}, "rigid_opening_with_guests_r2SCAN": {"columns": ["opening_ang", "energy_J_per_m2", "traction_GPa"], "rows": ["0 | 0.0 | -0.28", "0.25 | 0.413 | 28.0", "0.45 | 1.038 | 33.6", "0.52 | 1.273 | 33.8", "0.65 | 1.703 | 33.0", "0.9 | 2.469 | 28.3", "1.4 | 3.569 | 16.1", "2.2 | 4.314 | 4.81", "apart | 4.635 | –"]}, "rigid_opening_clean_r2SCAN": {"columns": ["opening_ang", "energy_J_per_m2", "traction_GPa"], "rows": ["0 | 0.0 | 0.14", "0.25 | 0.514 | 33.9", "0.45 | 1.261 | 39.5", "0.5 | 1.456 | 39.6", "0.65 | 2.04 | 38.6", "0.9 | 2.95 | 34.0", "1.4 | 4.333 | 21.6", "2.2 | 5.42 | 7.55", "apart | 5.915 | –"]}, "run_times": ["r²SCAN relaxation of the crystal, in VASP (2 atoms): 491 s on 16 vCPUs (AMD EPYC).", "a search of cuts and their faces on the learned potential PET-MAD (8 atoms): 147 s on 16 vCPUs (AMD EPYC).", "r²SCAN relaxation of a slab, in VASP, 5 runs (8 to 17 atoms): 353 to 3,632 s each on 16 vCPUs (AMD EPYC).", "r²SCAN trial of moments, in VASP, 2 runs (8 to 16 atoms): 485 to 1,226 s each on 16 vCPUs (AMD EPYC, Intel Xeon).", "r²SCAN relaxation of a slab, from a shake, in VASP, 3 runs (8 to 17 atoms): 817 to 3,538 s each on 16 vCPUs (AMD EPYC, Intel Xeon).", "a search of faces in a wider cell on the learned potential PET-MAD (16 atoms): 81 s on 16 vCPUs (Intel Xeon).", "a search of a guest's sites on the learned potential PET-MAD (16 atoms): 35 s on 16 vCPUs (AMD EPYC).", "r²SCAN single point of the closed cell, in VASP, 3 runs (16 to 17 atoms): 459 to 1,119 s each on 16 vCPUs (AMD EPYC).", "r²SCAN single point of a slab, in VASP, 4 runs (16 to 17 atoms): 1,173 to 4,035 s each on 16 vCPUs (AMD EPYC).", "r²SCAN single point of a partly opened cut, in VASP, 14 runs (16 to 17 atoms): 804 to 1,559 s each on 16 vCPUs (AMD EPYC, Intel Xeon).", "PBEsol relaxation of the crystal, in VASP (2 atoms): 73 s on 16 vCPUs (AMD EPYC).", "PBEsol single point of the closed cell, in VASP, 2 runs (16 to 17 atoms): 629 to 644 s each on 16 vCPUs (AMD EPYC).", "PBEsol single point of a slab, in VASP, 4 runs (16 to 17 atoms): 465 to 741 s each on 16 vCPUs (AMD EPYC).", "PBEsol single point of a partly opened cut, in VASP, 2 runs (16 to 17 atoms): 540 to 743 s each on 16 vCPUs (AMD EPYC, Intel Xeon).", "RPBE relaxation of the crystal, in VASP (2 atoms): 80 s on 16 vCPUs (AMD EPYC).", "RPBE single point of the closed cell, in VASP, 2 runs (16 to 17 atoms): 473 to 621 s each on 16 vCPUs (AMD EPYC, Intel Xeon).", "RPBE single point of a slab, in VASP, 4 runs (16 to 17 atoms): 535 to 912 s each on 16 vCPUs (AMD EPYC, Intel Xeon).", "RPBE single point of a partly opened cut, in VASP, 2 runs (16 to 17 atoms): 458 to 650 s each on 16 vCPUs (AMD EPYC, Intel Xeon).", "r²SCAN+rVV10 single point of the closed cell, in VASP, 2 runs (16 to 17 atoms): 1,015 to 1,035 s each on 16 vCPUs (AMD EPYC).", "r²SCAN+rVV10 single point of a slab, in VASP, 4 runs (16 to 17 atoms): 740 to 2,636 s each on 16 vCPUs (AMD EPYC, Intel Xeon).", "r²SCAN+rVV10 single point of a partly opened cut, in VASP, 2 runs (16 to 17 atoms): 1,207 to 2,008 s each on 16 vCPUs (AMD EPYC).", "a search of a guest's sites under the faces on the learned potential PET-MAD (16 atoms): 32 s on 16 vCPUs (Intel Xeon).", "a search of a guest's sites in the crystal on the learned potential PET-MAD (16 atoms): 46 s on 16 vCPUs (Intel Xeon).", "r²SCAN relaxation of the crystal with its guest, in VASP, 2 runs (17 atoms): 1,001 to 2,317 s each on 16 vCPUs (AMD EPYC, Intel Xeon).", "r²SCAN relaxation of the crystal with its guest, from a shake, in VASP (17 atoms): 3,586 s on 16 vCPUs (AMD EPYC)."]}